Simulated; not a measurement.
{"material": "I4mm Pb₂ZrTiO₆(110) [perovskite (100)] on R3m InGaZnO₄(11-20)", "family": "junctions of semiconductors and insulators", "design": {"substrate": "InGaZnO4", "film": "Pb2ZrTiO6", "fit": 1}, "method": "One abrupt interface between two stoichiometric slabs in vacuum, at 0 K, with the film strained to the substrate. Indices are on the axes of each space group's standard setting. Each crystal was relaxed beforehand in r²SCAN+rVV10 in VASP. The learned potential PET-MAD ranked its faces and endings, and with D3 chose the arrangement, and but for magnetic metals and some other magnets set the film's thinning and inner displacements and each slab's far face, which DFT holds as they are. r²SCAN+rVV10 in our DFT code (PAW, 480 eV, dipole correction) relaxed up to 6 Å on each side of the interface, and the same atoms of each slab alone, for up to three pairs of endings. The values are those of the pair with the highest work of separation less the cost of its two cuts, which is the potential's less what the bare slabs gain in DFT. Band edges are those of the unstrained bulk crystals in HSE06, plus any spin–orbit shift, lined up by the atoms' potentials in each slab's middle, and followed to the interface along any field there. The spin–orbit shifts of Pb₂ZrTiO₆ are HSE06's own, on that build. They're how far the whole zone's edges move, against the mean potential, when the coupling is turned on. The spin–orbit shifts of InGaZnO₄ are from r²SCAN in VASP.", "check_against_measurements": {"summary": "The valence offsets were compared with published measurements on 103 pairs, whatever face was measured, and the conduction offsets on 40, many of them derived from measured gaps. They were 0.91 and 0.93 eV off (root mean square). Half of the valence offsets were within 0.38 eV, but 19 missed by over 1 eV, and the worst by 3.9 eV. Sorted afterwards, those with a face that is said to be made neutral by a partly filled plane, or with a warning of a field, did no better than predicting no change, and those with a gap of over 6 eV were about 1.2 eV off. The work and the dipole are unchecked. About a fifth of the library was added after this comparison: most of its magnets, ordered alloys and semimetals, every crystal of over 24 atoms, and those with Pr, Nd or a noble gas.", "properties": {"valence offset": {"bar": "missed, with a mean error in a change of 0.92 eV, against a bar of 0.35 and 1.76 for predicting no change", "least_change_taken_as_resolved": "0.95 eV"}, "conduction offset": {"bar": "missed, with a mean error in a change of 0.70 eV, against a bar of 0.35 and 1.42 for predicting no change", "least_change_taken_as_resolved": "0.95 eV"}}}, "known_limit": "Our DFT code often warns that a k-mesh, which is shifted off Γ, lacks the crystal's symmetry. For 107 bulk crystals with that warning, the HSE06 gaps were within 0.1 eV of VASP's. Its effect on the slabs is untested.", "warnings": ["InGaZnO₄ is a small ordered cell, which stands for a crystal whose mixed atoms are usually disordered. Its gap and band edges may differ from a random one's by a few tenths of an eV.", "Pb₂ZrTiO₆ is a small ordered cell, which stands for a crystal whose mixed atoms are usually disordered. Its gap and band edges may differ from a random one's by a few tenths of an eV.", "Nothing tests how far the two crystals would react in time, or whether this interface could be grown. Other faces, endings or oxygen contents can give very different values."], "caution": "Some of these results are doubtful; see the notes after them.", "substrate": {"formula": "InGaZnO4", "space_group": "R3m", "lattice_lengths_A": [3.31, 3.31, 25.721], "face": "(11-20)", "cells_in_the_ending": 1, "outer_planes_before_relaxing": "InGaZnO₄, InGaZnO₄ at 1.7 Å", "on_the_relaxed_bare_face": "each element's outermost atom lies at a depth of 0.0 Å for O, 0.3 Å for In, 0.3 Å for Ga and 0.4 Å for Zn", "hse06_gap_eV": 2.99, "r2scan_rvv10_gap_without_spin_orbit_coupling_eV": 1.71, "spin_orbit_coupling_included": true, "bare_ionisation_energy_eV": 7.15, "bare_electron_affinity_eV": 4.16}, "film": {"formula": "Pb2ZrTiO6", "space_group": "I4mm", "lattice_lengths_A": [5.683, 5.683, 8.287], "face": "(110)", "cells_in_the_ending": 1, "outer_planes_before_relaxing": "ZrTiO₄, Pb₂O₂ at 2.0 Å", "on_the_relaxed_bare_face": "each element's outermost atom lies at a depth of 0.0 Å for O, 0.4 Å for Zr, 0.5 Å for Ti and 2.0 Å for Pb", "note": "The lattice lengths are the unstrained crystal's, and the bare levels the strained film's.", "hse06_gap_eV": 3.11, "r2scan_rvv10_gap_without_spin_orbit_coupling_eV": 2.58, "spin_orbit_coupling_included": true, "bare_ionisation_energy_eV": 6.13, "bare_electron_affinity_eV": 3.02}, "fit": "3 cells of Pb₂ZrTiO₆(110) on 2 of InGaZnO₄(11-20), with [1-1-1] along [1-100], in 98.3 Å² and 304 atoms; the film is strained by +3.3% and −4.7% in the plane and +1.2% along its normal", "values": {"valence_offset_eV": 0.8, "conduction_offset_eV": 0.92, "work_of_separation_J_per_m2": 1.99, "shortest_distance_across_A": 1.93, "interface_dipole_eV": -0.22, "alignment": "staggered (type II), with the lower conduction edge in InGaZnO₄ and the higher valence edge in Pb₂ZrTiO₆"}, "standard_errors": {}, "definitions": {"valence_offset_eV": "The film's valence edge less the substrate's.", "conduction_offset_eV": "The film's conduction edge less the substrate's.", "work_of_separation_J_per_m2": "The energy to part the interface into two relaxed slabs, with the film still strained.", "shortest_distance_across_A": "The shortest distance between an atom of the substrate and one of the film.", "interface_dipole_eV": "How far joining raises the film's levels against the substrate's, from where a common vacuum level puts them."}, "search": ["the learned potential PET-MAD, with D3's dispersion, relaxed 32 placings of 2 pairs of endings, and has a work of separation of 1.97 J/m² for this one", "InGaZnO₄ ends, before relaxing and in one cell of its face, in InGaZnO₄, InGaZnO₄ at 1.7 Å", "Pb₂ZrTiO₆ ends, before relaxing and in one cell of its face, in ZrTiO₄, Pb₂O₂ at 2.0 Å", "Pb₂ZrTiO₆'s indices are on its ordered cell's axes, and its (110) is the (100) face of its parent perovskite"], "other_endings": ["in the same DFT with Pb₂ZrTiO₆ ending in Pb₂O₂, ZrTiO₄ at 2.1 Å, which ranks 0.50 J/m² behind: valence offset +0.52 eV, conduction offset +0.64 eV, dipole −1.02 eV and work of separation 1.47 J/m², with a bare ionisation energy of 5.61 eV for Pb₂ZrTiO₆ and O–Ga nearest across (its joined cell's furthest atom, of Pb, moved 0.53 Å)"], "bonding": "shortest distance across 1.93 Å (O–Ga, the film's atom first); contacts within 1.17 times their covalent radii and 0.7 Å of both atoms' shortest: O–Ga 2.0 per nm² at 1.93–1.95 Å, Ti–O 4.1 per nm² at 1.98–2.30 Å, O–Zn 1.0 per nm² at 2.04 Å, Zr–O 4.1 per nm² at 2.09–2.29 Å, O–In 3.1 per nm² at 2.13–2.34 Å", "structure": {"cell_A": [[5.733, 0.0, 0.0], [-1.911, 17.147, 0.0], [0.0, 0.0, 50.4]], "symbols": "Zn In Ga O O O O Zn In Ga O O O O Zn In Ga O O O O Zn In Ga O O O O Zn In Ga O O O O Zn In Ga O O O O Zn In Ga O O O O Zn In Ga O O O O Zn In Ga O O O O Zn In Ga O O O O Zn In Ga O O O O Zn In Ga O O O O Zn In Ga O O O O Zn In Ga O O O O Zn In Ga O O O O Zn In Ga O O O O Zn In Ga O O O O Zn In Ga O O O O Zn In Ga O O O O Zn In Ga O O O O Zn In Ga O O O O Zn In Ga O O O O O Pb Pb O Zr Ti O O O O O Pb Pb O Zr Ti O O O O O Pb Pb O Zr Ti O O O O O Pb Pb O Zr Ti O O O O O Pb Pb O Zr Ti O O O O O Pb Pb O Zr Ti O O O O O Pb Pb O Zr Ti O O O O O Pb Pb O Zr Ti O O O O O Pb Pb O Zr Ti O O O O O Pb Pb O Zr Ti O O O O O Pb Pb O Zr Ti O O O O O Pb Pb O Zr Ti O O O O O Pb Pb O Zr Ti O O O O O Pb Pb O Zr Ti O O O O O Pb Pb O Zr Ti O O O O", "substrate_atoms": 154, "positions_from_the_learned_potential_A": [[0.37, 0.28, 7.2], [1.93, 3.44, 7.09], [3.63, 6.02, 7.11], [1.78, 5.73, 6.98], [3.84, 7.83, 6.87], [3.89, 4.18, 6.84], [0.31, 2.14, 6.95], [1.01, 17.14, 8.49], [4.8, 3.05, 8.51], [0.92, 6.09, 8.59], [4.77, 6.1, 8.65], [1.03, 8.07, 8.47], [0.88, 4.14, 8.82], [2.91, 2.0, 8.51], [-1.89, 17.13, 10.26], [1.91, 2.96, 10.26], [3.82, 6.05, 10.27], [1.92, 6.18, 10.24], [3.87, 8.07, 10.2], [3.79, 4.1, 10.23], [-0.02, 1.94, 10.24], [2.87, 0.01, 11.89], [4.78, 3.03, 11.89], [0.96, 6.06, 11.89], [4.78, 6.07, 11.89], [0.96, 8.02, 11.89], [0.96, 4.11, 11.89], [2.87, 1.97, 11.89], [-0.0, 0.01, 13.55], [1.91, 3.03, 13.55], [3.82, 6.06, 13.55], [1.91, 6.07, 13.55], [3.82, 8.02, 13.55], [3.82, 4.11, 13.55], [0.0, 1.97, 13.55], [2.87, 0.01, 15.2], [4.78, 3.03, 15.2], [0.96, 6.06, 15.2], [4.78, 6.07, 15.2], [0.96, 8.02, 15.2], [0.96, 4.11, 15.2], [2.87, 1.97, 15.2], [-0.0, 0.01, 16.86], [1.91, 3.03, 16.86], [3.82, 6.06, 16.86], [1.91, 6.07, 16.86], [3.82, 8.02, 16.86], [3.82, 4.11, 16.86], [0.0, 1.97, 16.86], [2.87, 0.01, 18.51], [4.78, 3.03, 18.51], [0.96, 6.06, 18.51], [4.78, 6.07, 18.51], [0.96, 8.02, 18.51], [0.96, 4.11, 18.51], [2.87, 1.97, 18.51], [3.82, 17.09, 20.18], [1.91, 2.98, 20.13], [3.81, 6.06, 20.14], [1.91, 6.14, 20.17], [3.83, 8.04, 20.16], [3.79, 4.11, 20.13], [-0.01, 1.92, 20.13], [2.85, 0.03, 21.88], [4.8, 3.04, 21.72], [0.93, 6.03, 21.81], [4.77, 6.07, 21.78], [0.99, 7.99, 21.96], [0.95, 4.09, 21.67], [2.87, 2.01, 21.89], [5.64, 0.16, 23.5], [1.93, 3.28, 23.41], [3.77, 5.96, 23.42], [1.87, 5.69, 23.42], [3.78, 7.93, 23.34], [4.07, 4.09, 23.4], [0.08, 2.12, 23.39], [2.28, 8.85, 7.2], [3.85, 12.01, 7.09], [-0.19, 14.59, 7.11], [3.69, 14.31, 6.98], [0.01, 16.41, 6.87], [0.07, 12.75, 6.84], [2.22, 10.71, 6.95], [-0.9, 8.57, 8.49], [0.98, 11.62, 8.51], [2.83, 14.66, 8.59], [0.95, 14.67, 8.65], [2.94, 16.64, 8.47], [2.79, 12.71, 8.82], [-0.91, 10.57, 8.51], [1.93, 8.55, 10.26], [3.82, 11.54, 10.26], [-0.01, 14.63, 10.27], [3.83, 14.75, 10.24], [0.05, 16.65, 10.2], [-0.03, 12.67, 10.23], [1.89, 10.51, 10.24], [-0.96, 8.58, 11.89], [0.96, 11.61, 11.89], [2.87, 14.63, 11.89], [0.96, 14.65, 11.89], [2.87, 16.6, 11.89], [2.87, 12.68, 11.89], [-0.96, 10.55, 11.89], [1.91, 8.58, 13.55], [3.82, 11.61, 13.55], [0.0, 14.63, 13.55], [3.82, 14.65, 13.55], [0.0, 16.6, 13.55], [0.0, 12.68, 13.55], [1.91, 10.55, 13.55], [-0.96, 8.58, 15.2], [0.96, 11.61, 15.2], [2.87, 14.63, 15.2], [0.96, 14.65, 15.2], [2.87, 16.6, 15.2], [2.87, 12.68, 15.2], [-0.96, 10.55, 15.2], [1.91, 8.58, 16.86], [3.82, 11.61, 16.86], [-0.0, 14.63, 16.86], [3.82, 14.65, 16.86], [0.0, 16.6, 16.86], [-0.0, 12.68, 16.86], [1.91, 10.55, 16.86], [-0.96, 8.58, 18.51], [0.96, 11.61, 18.51], [2.87, 14.63, 18.51], [0.96, 14.65, 18.51], [2.87, 16.6, 18.51], [2.87, 12.68, 18.51], [-0.96, 10.55, 18.51], [1.9, 8.55, 20.19], [3.81, 11.59, 20.15], [0.02, 14.64, 20.18], [3.83, 14.7, 20.18], [0.03, 16.62, 20.21], [-0.01, 12.69, 20.17], [1.89, 10.53, 20.16], [-0.92, 8.57, 21.77], [0.95, 11.64, 21.79], [2.91, 14.61, 21.85], [0.99, 14.65, 21.84], [2.86, 16.6, 21.92], [2.9, 12.67, 21.81], [-0.97, 10.53, 21.82], [1.85, 8.7, 23.55], [3.8, 11.54, 23.46], [0.14, 14.6, 23.54], [3.96, 14.5, 23.43], [-0.11, 16.64, 23.5], [0.1, 12.61, 23.51], [1.83, 10.62, 23.41], [5.03, 2.46, 43.56], [1.58, 3.1, 43.51], [4.05, 5.85, 43.51], [1.7, 5.47, 43.48], [4.68, 2.79, 41.57], [1.47, 5.67, 41.6], [3.23, 4.07, 41.67], [0.15, 6.88, 41.51], [0.59, 3.97, 41.54], [3.08, 6.71, 41.53], [1.77, 5.4, 39.56], [4.21, 5.78, 39.49], [1.66, 2.92, 39.49], [4.93, 2.56, 39.45], [1.49, 5.64, 37.49], [4.68, 2.79, 37.49], [0.07, 6.93, 37.49], [3.34, 3.98, 37.49], [3.14, 6.84, 37.49], [0.5, 3.87, 37.49], [4.94, 2.55, 35.51], [1.66, 2.93, 35.46], [4.21, 5.78, 35.45], [1.75, 5.41, 35.4], [4.68, 2.79, 33.43], [1.49, 5.65, 33.43], [3.26, 4.07, 33.43], [0.16, 6.84, 33.42], [0.59, 3.98, 33.43], [3.04, 6.73, 33.42], [1.75, 5.41, 31.45], [4.21, 5.78, 31.39], [1.66, 2.92, 31.39], [4.94, 2.55, 31.34], [1.49, 5.64, 29.39], [4.67, 2.8, 29.34], [0.06, 6.93, 29.44], [3.32, 3.99, 29.39], [3.16, 6.82, 29.41], [0.42, 3.93, 29.38], [4.78, 2.56, 27.3], [1.77, 2.83, 27.3], [4.3, 5.71, 27.47], [1.82, 5.57, 27.29], [4.71, 2.76, 25.12], [1.48, 5.75, 25.42], [2.81, 3.41, 25.35], [0.42, 7.19, 25.3], [0.34, 4.3, 25.35], [3.44, 6.32, 25.32], [3.76, 13.89, 43.56], [0.31, 14.53, 43.51], [4.68, 0.14, 43.51], [0.42, 16.9, 43.48], [3.4, 14.22, 41.57], [0.2, 17.1, 41.6], [1.96, 15.5, 41.67], [0.79, 1.16, 41.51], [-0.68, 15.41, 41.54], [3.71, 0.99, 41.53], [0.5, 16.83, 39.56], [4.85, 0.07, 39.49], [0.38, 14.36, 39.49], [3.65, 13.99, 39.45], [0.22, 17.08, 37.49], [3.4, 14.22, 37.49], [0.71, 1.21, 37.49], [2.07, 15.42, 37.49], [3.78, 1.12, 37.49], [-0.78, 15.31, 37.49], [3.66, 13.99, 35.51], [0.39, 14.36, 35.46], [4.85, 0.07, 35.45], [0.48, 16.84, 35.4], [3.4, 14.22, 33.43], [0.22, 17.08, 33.43], [1.98, 15.5, 33.43], [0.8, 1.13, 33.42], [-0.68, 15.41, 33.43], [3.68, 1.02, 33.42], [0.48, 16.84, 31.45], [4.85, 0.07, 31.39], [0.39, 14.36, 31.39], [3.66, 13.98, 31.34], [0.26, 17.06, 29.36], [3.32, 14.25, 29.39], [0.73, 1.22, 29.32], [1.97, 15.41, 29.53], [3.8, 1.13, 29.45], [-0.9, 15.37, 29.31], [3.26, 13.97, 27.44], [0.35, 14.34, 27.38], [5.04, 0.17, 27.35], [0.74, 16.91, 27.3], [3.26, 14.29, 25.38], [0.33, 17.06, 25.39], [1.45, 15.01, 24.91], [1.05, 1.23, 25.63], [-1.01, 15.64, 25.78], [4.0, 0.73, 25.01], [4.39, 8.18, 43.56], [0.94, 8.81, 43.51], [3.41, 11.57, 43.51], [1.06, 11.19, 43.48], [4.04, 8.5, 41.57], [0.83, 11.39, 41.6], [2.59, 9.78, 41.67], [-0.49, 12.59, 41.51], [-0.04, 9.69, 41.54], [2.44, 12.42, 41.53], [1.14, 11.11, 39.56], [3.57, 11.5, 39.49], [1.02, 8.64, 39.49], [4.29, 8.28, 39.45], [0.86, 11.36, 37.49], [4.04, 8.5, 37.49], [-0.57, 12.64, 37.49], [2.71, 9.7, 37.49], [2.5, 12.55, 37.49], [-0.14, 9.59, 37.49], [4.3, 8.27, 35.51], [1.03, 8.64, 35.46], [3.57, 11.5, 35.45], [1.11, 11.13, 35.4], [4.04, 8.5, 33.43], [0.85, 11.36, 33.43], [2.62, 9.79, 33.43], [-0.48, 12.56, 33.42], [-0.05, 9.69, 33.43], [2.41, 12.45, 33.42], [1.12, 11.13, 31.45], [3.57, 11.5, 31.39], [1.02, 8.64, 31.39], [4.3, 8.27, 31.34], [0.88, 11.35, 29.29], [4.1, 8.49, 29.37], [-0.56, 12.64, 29.21], [2.71, 9.66, 29.33], [2.5, 12.52, 29.47], [-0.16, 9.62, 29.42], [4.31, 8.2, 27.4], [1.37, 8.63, 27.39], [3.71, 11.55, 27.3], [1.08, 11.06, 27.16], [4.28, 8.38, 25.34], [0.76, 11.55, 25.18], [2.46, 9.15, 25.45], [-0.5, 12.76, 25.84], [-0.57, 10.2, 24.87], [2.6, 12.33, 25.16]], "relaxed_positions_A": [[0.37, 0.28, 7.2], [1.93, 3.44, 7.09], [3.63, 6.02, 7.11], [1.78, 5.73, 6.98], [3.84, 7.83, 6.87], [3.89, 4.18, 6.84], [0.31, 2.14, 6.95], [1.01, 17.14, 8.49], [4.8, 3.05, 8.51], [0.92, 6.09, 8.59], [4.77, 6.1, 8.65], [1.03, 8.07, 8.47], [0.88, 4.14, 8.82], [2.91, 2.0, 8.51], [-1.89, 17.13, 10.26], [1.91, 2.96, 10.26], [3.82, 6.05, 10.27], [1.92, 6.18, 10.24], [3.87, 8.07, 10.2], [3.79, 4.1, 10.23], [-0.02, 1.94, 10.24], [2.87, 0.01, 11.89], [4.78, 3.03, 11.89], [0.96, 6.06, 11.89], [4.78, 6.07, 11.89], [0.96, 8.02, 11.89], [0.96, 4.11, 11.89], [2.87, 1.97, 11.89], [0.0, 0.01, 13.55], [1.91, 3.03, 13.55], [3.82, 6.06, 13.55], [1.91, 6.07, 13.55], [3.82, 8.02, 13.55], [3.82, 4.11, 13.55], [0.0, 1.97, 13.55], [2.87, 0.01, 15.2], [4.78, 3.03, 15.2], [0.96, 6.06, 15.2], [4.78, 6.07, 15.2], [0.96, 8.02, 15.2], [0.96, 4.11, 15.2], [2.87, 1.97, 15.2], [0.0, 0.01, 16.86], [1.91, 3.03, 16.86], [3.82, 6.06, 16.86], [1.91, 6.07, 16.86], [3.82, 8.02, 16.86], [3.82, 4.11, 16.86], [0.0, 1.97, 16.86], [2.87, 0.01, 18.51], [4.78, 3.03, 18.51], [0.96, 6.06, 18.51], [4.78, 6.07, 18.51], [0.96, 8.02, 18.51], [0.96, 4.11, 18.51], [2.87, 1.97, 18.51], [3.81, 17.1, 20.2], [1.91, 2.97, 20.14], [3.81, 6.06, 20.14], [1.91, 6.14, 20.16], [3.83, 8.03, 20.15], [3.79, 4.11, 20.12], [-0.01, 1.92, 20.12], [2.85, 0.03, 21.89], [4.79, 3.04, 21.72], [0.93, 6.02, 21.81], [4.78, 6.07, 21.77], [0.99, 7.98, 21.94], [0.95, 4.09, 21.67], [2.86, 2.01, 21.88], [5.6, 0.15, 23.54], [1.92, 3.26, 23.43], [3.78, 5.96, 23.43], [1.88, 5.71, 23.41], [3.79, 7.92, 23.33], [4.06, 4.09, 23.4], [0.08, 2.1, 23.38], [2.28, 8.85, 7.2], [3.85, 12.01, 7.09], [-0.19, 14.59, 7.11], [3.69, 14.31, 6.98], [0.01, 16.41, 6.87], [0.07, 12.75, 6.84], [2.22, 10.71, 6.95], [-0.9, 8.57, 8.49], [0.98, 11.62, 8.51], [2.83, 14.66, 8.59], [0.95, 14.67, 8.65], [2.94, 16.64, 8.47], [2.79, 12.71, 8.82], [-0.91, 10.57, 8.51], [1.93, 8.55, 10.26], [3.82, 11.54, 10.26], [-0.01, 14.63, 10.27], [3.83, 14.75, 10.24], [0.05, 16.65, 10.2], [-0.03, 12.67, 10.23], [1.89, 10.51, 10.24], [-0.96, 8.58, 11.89], [0.96, 11.61, 11.89], [2.87, 14.63, 11.89], [0.96, 14.65, 11.89], [2.87, 16.6, 11.89], [2.87, 12.68, 11.89], [-0.96, 10.55, 11.89], [1.91, 8.58, 13.55], [3.82, 11.61, 13.55], [0.0, 14.63, 13.55], [3.82, 14.65, 13.55], [0.0, 16.6, 13.55], [0.0, 12.68, 13.55], [1.91, 10.55, 13.55], [-0.96, 8.58, 15.2], [0.96, 11.61, 15.2], [2.87, 14.63, 15.2], [0.96, 14.65, 15.2], [2.87, 16.6, 15.2], [2.87, 12.68, 15.2], [-0.96, 10.55, 15.2], [1.91, 8.58, 16.86], [3.82, 11.61, 16.86], [0.0, 14.63, 16.86], [3.82, 14.65, 16.86], [0.0, 16.6, 16.86], [0.0, 12.68, 16.86], [1.91, 10.55, 16.86], [-0.96, 8.58, 18.51], [0.96, 11.61, 18.51], [2.87, 14.63, 18.51], [0.96, 14.65, 18.51], [2.87, 16.6, 18.51], [2.87, 12.68, 18.51], [-0.96, 10.55, 18.51], [1.91, 8.56, 20.2], [3.81, 11.59, 20.16], [0.01, 14.64, 20.19], [3.83, 14.7, 20.17], [0.02, 16.61, 20.2], [-0.01, 12.69, 20.16], [1.9, 10.53, 20.15], [-0.92, 8.57, 21.77], [0.95, 11.63, 21.79], [2.91, 14.61, 21.85], [0.99, 14.65, 21.84], [2.86, 16.59, 21.91], [2.9, 12.67, 21.81], [-0.97, 10.53, 21.81], [1.85, 8.68, 23.55], [3.79, 11.52, 23.47], [0.14, 14.6, 23.54], [3.96, 14.5, 23.43], [-0.12, 16.64, 23.49], [0.1, 12.61, 23.5], [1.83, 10.61, 23.4], [5.03, 2.46, 43.56], [1.58, 3.1, 43.5], [4.04, 5.86, 43.5], [1.69, 5.48, 43.47], [4.67, 2.79, 41.56], [1.47, 5.67, 41.59], [3.23, 4.07, 41.66], [0.15, 6.88, 41.5], [0.59, 3.98, 41.54], [3.07, 6.71, 41.53], [1.77, 5.4, 39.55], [4.2, 5.79, 39.48], [1.65, 2.93, 39.49], [4.92, 2.57, 39.45], [1.49, 5.65, 37.48], [4.67, 2.79, 37.48], [0.07, 6.93, 37.49], [3.34, 3.99, 37.48], [3.14, 6.84, 37.49], [0.49, 3.88, 37.48], [4.93, 2.56, 35.5], [1.66, 2.93, 35.45], [4.21, 5.79, 35.45], [1.75, 5.41, 35.4], [4.67, 2.79, 33.42], [1.49, 5.65, 33.42], [3.25, 4.07, 33.42], [0.16, 6.84, 33.42], [0.59, 3.98, 33.42], [3.04, 6.74, 33.42], [1.75, 5.42, 31.44], [4.21, 5.79, 31.38], [1.66, 2.93, 31.38], [4.93, 2.56, 31.33], [1.48, 5.66, 29.39], [4.67, 2.79, 29.34], [0.05, 6.95, 29.42], [3.32, 3.99, 29.37], [3.14, 6.83, 29.39], [0.42, 3.94, 29.37], [4.8, 2.56, 27.29], [1.75, 2.82, 27.32], [4.3, 5.71, 27.47], [1.8, 5.58, 27.28], [4.72, 2.75, 25.13], [1.48, 5.76, 25.42], [2.83, 3.37, 25.36], [0.39, 7.18, 25.31], [0.36, 4.29, 25.31], [3.43, 6.32, 25.32], [3.75, 13.9, 43.56], [0.3, 14.53, 43.5], [4.68, 0.14, 43.5], [0.42, 16.91, 43.47], [3.4, 14.22, 41.56], [0.19, 17.11, 41.59], [1.95, 15.5, 41.66], [0.78, 1.16, 41.5], [-0.68, 15.41, 41.54], [3.71, 1.0, 41.53], [0.5, 16.83, 39.55], [4.84, 0.07, 39.48], [0.38, 14.36, 39.49], [3.65, 14.0, 39.45], [0.22, 17.08, 37.48], [3.4, 14.22, 37.48], [0.7, 1.22, 37.49], [2.07, 15.42, 37.48], [3.77, 1.12, 37.49], [-0.78, 15.31, 37.48], [3.66, 13.99, 35.5], [0.39, 14.36, 35.45], [4.84, 0.07, 35.45], [0.47, 16.85, 35.4], [3.4, 14.22, 33.42], [0.21, 17.08, 33.42], [1.98, 15.51, 33.42], [0.79, 1.13, 33.42], [-0.69, 15.41, 33.42], [3.68, 1.02, 33.42], [0.48, 16.85, 31.44], [4.84, 0.07, 31.38], [0.38, 14.36, 31.38], [3.66, 13.99, 31.33], [0.25, 17.07, 29.36], [3.32, 14.24, 29.38], [0.72, 1.23, 29.3], [1.96, 15.41, 29.51], [3.79, 1.13, 29.43], [-0.91, 15.38, 29.28], [3.23, 13.98, 27.43], [0.37, 14.35, 27.38], [5.04, 0.16, 27.35], [0.74, 16.92, 27.29], [3.27, 14.27, 25.39], [0.32, 17.05, 25.37], [1.45, 14.99, 24.9], [1.05, 1.23, 25.62], [-1.03, 15.65, 25.77], [4.01, 0.7, 24.98], [4.39, 8.18, 43.56], [0.94, 8.82, 43.5], [3.41, 11.57, 43.5], [1.06, 11.19, 43.47], [4.04, 8.51, 41.56], [0.83, 11.39, 41.59], [2.59, 9.78, 41.66], [-0.49, 12.6, 41.5], [-0.05, 9.69, 41.54], [2.44, 12.43, 41.53], [1.13, 11.12, 39.55], [3.57, 11.5, 39.48], [1.01, 8.64, 39.49], [4.29, 8.28, 39.45], [0.85, 11.36, 37.48], [4.03, 8.51, 37.48], [-0.57, 12.65, 37.49], [2.7, 9.7, 37.48], [2.5, 12.55, 37.49], [-0.14, 9.59, 37.48], [4.3, 8.27, 35.5], [1.02, 8.64, 35.45], [3.57, 11.5, 35.45], [1.11, 11.13, 35.4], [4.04, 8.51, 33.42], [0.85, 11.37, 33.42], [2.62, 9.79, 33.42], [-0.48, 12.56, 33.42], [-0.05, 9.7, 33.42], [2.4, 12.45, 33.42], [1.11, 11.13, 31.44], [3.57, 11.5, 31.38], [1.02, 8.64, 31.38], [4.3, 8.27, 31.33], [0.86, 11.36, 29.3], [4.09, 8.49, 29.37], [-0.58, 12.67, 29.19], [2.7, 9.67, 29.32], [2.49, 12.52, 29.45], [-0.16, 9.63, 29.41], [4.31, 8.22, 27.39], [1.33, 8.63, 27.41], [3.68, 11.55, 27.32], [1.05, 11.09, 27.14], [4.26, 8.39, 25.34], [0.73, 11.56, 25.19], [2.44, 9.13, 25.45], [-0.54, 12.78, 25.83], [-0.59, 10.21, 24.86], [2.57, 12.32, 25.15]], "largest_force_eV_per_A": 0.015}, "notes_on_the_results": {"warnings": ["In the slab of Pb₂ZrTiO₆, the elements' potentials have shifted from the bulk's by amounts that differ by 0.39 eV, and their mean places its edges.", "The comparison with measurements had no search of the whole zone, and took every spin–orbit shift from r²SCAN, so it doesn't test how the edges of Pb₂ZrTiO₆ are found here."]}, "run_times": ["structure search with the learned potential PET-MAD and D3 (304 atoms): 1,538 s on 16 vCPUs (AMD EPYC).", "r²SCAN+rVV10 potentials and edges of a bulk crystal in our DFT code, 2 runs (7 to 10 atoms): 7 s each on 16 vCPUs (AMD EPYC).", "HSE06 band edges of a bulk crystal in our DFT code, 2 runs (7 to 10 atoms): 10 to 39 s each on 16 vCPUs (AMD EPYC, Intel Xeon).", "r²SCAN+rVV10 relaxation of a slab in our DFT code, 2 runs (304 atoms): 991 to 1,436 s each on 60 vCPUs (AMD EPYC, Intel Xeon).", "r²SCAN+rVV10 single point of a slab in our DFT code, 2 runs (304 atoms): 286 to 395 s each on 60 vCPUs (Intel Xeon).", "r²SCAN+rVV10 relaxation of a slab in our DFT code, 3 runs (150 to 154 atoms): 218 to 260 s each on 16 vCPUs (AMD EPYC).", "r²SCAN+rVV10 single point of a slab in our DFT code, 3 runs (150 to 154 atoms): 122 to 137 s each on 16 vCPUs (AMD EPYC).", "HSE06 band edges of InGaZnO₄, at listed points and over the zone, in our DFT code (7 atoms): 12 s on 16 vCPUs (AMD EPYC).", "HSE06 band edges of Pb₂ZrTiO₆, at listed points and over the zone, in our DFT code (10 atoms): 21 s on 16 vCPUs (AMD EPYC).", "HSE06 band edges of Pb₂ZrTiO₆ over the zone, without and with spin–orbit coupling, each started from r²SCAN, in our DFT code (10 atoms): 351 s on 16 vCPUs (Intel Xeon)."]}